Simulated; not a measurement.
{"material": "P6₃/mmc CuScO₂(11-20) on P-4m2 AlInP₂(001) [zincblende (100)]", "family": "junctions of semiconductors and insulators", "design": {"substrate": "AlInP2", "film": "CuScO2", "fit": 1}, "method": "One abrupt interface between two stoichiometric slabs in vacuum, at 0 K, with the film strained to the substrate. Indices are on the axes of each space group's standard setting. Each crystal was relaxed beforehand in r²SCAN+rVV10 in VASP. The learned potential PET-MAD ranked its faces and endings, and with D3 chose the arrangement, and but for magnetic metals and some other magnets set the film's thinning and inner displacements and each slab's far face, which DFT holds as they are. r²SCAN+rVV10 in our DFT code (PAW, 480 eV, dipole correction) relaxed up to 6 Å on each side of the interface, and the same atoms of each slab alone, for up to three pairs of endings. The values are those of the pair with the highest work of separation less the cost of its two cuts, which is the potential's less what the bare slabs gain in DFT. A further search with PET-MAD and D3 then tried AlInP₂(001) with endings that keep alternate atoms of a plane, as on a chessboard. Its best pair of endings was relaxed in the same way, with its next if that was within 0.5 J/m², unless the potential put them over 1.5 J/m² behind the first search's best. They're ranked against single points of the first search's leading pair on that build, whose relaxed bare film they use where they share it. In that ranking the cuts' costs are from the bare slabs' DFT energies, with the potential's allowance for one face of a slab having relaxed more than the other. Any lead of under 0.4 J/m² then counts as a tie, as does one against a further pair that rests on the cost of a slab whose two faces are unlike. Band edges are those of the unstrained bulk crystals in HSE06, plus any spin–orbit shift, lined up by the atoms' potentials in each slab's middle, and followed to the interface along any field there. The spin–orbit shifts of AlInP₂ and CuScO₂ are from r²SCAN in VASP.", "check_against_measurements": {"summary": "The valence offsets were compared with published measurements on 103 pairs, whatever face was measured, and the conduction offsets on 40, many of them derived from measured gaps. They were 0.91 and 0.93 eV off (root mean square). Half of the valence offsets were within 0.38 eV, but 19 missed by over 1 eV, and the worst by 3.9 eV. Sorted afterwards, those with a face that is said to be made neutral by a partly filled plane, or with a warning of a field, did no better than predicting no change, and those with a gap of over 6 eV were about 1.2 eV off. The work and the dipole are unchecked. About a fifth of the library was added after this comparison: most of its magnets, ordered alloys and semimetals, every crystal of over 24 atoms, and those with Pr, Nd or a noble gas.", "properties": {"valence offset": {"bar": "missed, with a mean error in a change of 0.92 eV, against a bar of 0.35 and 1.76 for predicting no change", "least_change_taken_as_resolved": "0.95 eV"}, "conduction offset": {"bar": "missed, with a mean error in a change of 0.70 eV, against a bar of 0.35 and 1.42 for predicting no change", "least_change_taken_as_resolved": "0.95 eV"}}}, "warnings": ["Under this face, AlInP₂'s ordered cell has planes with unlike shares of In and Al, where a random alloy's are alike. So its bare levels and the values belong to this ordering and ending, and needn't be the alloy's.", "AlInP₂ is a small ordered cell, which stands for a crystal whose mixed atoms are usually disordered. Its gap and band edges may differ from a random one's by a few tenths of an eV.", "Nothing tests how far the two crystals would react in time, or whether this interface could be grown. Other faces, endings or oxygen contents can give very different values."], "caution": "Some of these results are doubtful; see the notes after them.", "substrate": {"formula": "AlInP2", "space_group": "P-4m2", "lattice_lengths_A": [4.0, 4.0, 5.688], "face": "(001)", "cells_in_the_ending": 2, "outer_planes_before_relaxing": "Al, P₂ at 1.3 Å, In₂ at 2.8 Å", "on_the_relaxed_bare_face": "each element's outermost atom lies at a depth of 0.0 Å for Al, 0.1 Å for P and 1.7 Å for In", "hse06_gap_eV": 2.19, "r2scan_rvv10_gap_without_spin_orbit_coupling_eV": 1.84, "spin_orbit_coupling_included": true, "bare_ionisation_energy_eV": 5.54, "bare_electron_affinity_eV": 3.35}, "film": {"formula": "CuScO2", "space_group": "P6_3/mmc", "lattice_lengths_A": [3.212, 3.212, 11.378], "face": "(11-20)", "cells_in_the_ending": 1, "outer_planes_before_relaxing": "Cu₂Sc₂O₄, Cu₂Sc₂O₄ at 1.6 Å", "on_the_relaxed_bare_face": "each element's outermost atom lies at a depth of 0.0 Å for O, 0.1 Å for Cu and 0.1 Å for Sc", "note": "The lattice lengths are the unstrained crystal's, and the bare levels the strained film's.", "hse06_gap_eV": 3.65, "r2scan_rvv10_gap_without_spin_orbit_coupling_eV": 2.55, "spin_orbit_coupling_included": true, "bare_ionisation_energy_eV": 4.93, "bare_electron_affinity_eV": 1.28}, "fit": "1 cell of CuScO₂(11-20) on 4 of AlInP₂(001), with [1-100] along [110], in 64.0 Å² and 160 atoms; the film is strained by +1.7% and −0.6% in the plane and −0.1% along its normal", "values": {"valence_offset_eV": -1.19, "conduction_offset_eV": 0.27, "work_of_separation_J_per_m2": 1.88, "shortest_distance_across_A": 1.73, "interface_dipole_eV": -1.8, "alignment": "straddling (type I), with the lower conduction edge in AlInP₂ and the higher valence edge in AlInP₂"}, "standard_errors": {"work_of_separation_J_per_m2": 0.03, "valence_offset_eV": 0.44, "conduction_offset_eV": 0.44, "interface_dipole_eV": 0.25, "shortest_distance_across_A": 0.01}, "definitions": {"valence_offset_eV": "The film's valence edge less the substrate's.", "conduction_offset_eV": "The film's conduction edge less the substrate's.", "work_of_separation_J_per_m2": "The energy to part the interface into two relaxed slabs, with the film still strained.", "shortest_distance_across_A": "The shortest distance between an atom of the substrate and one of the film.", "interface_dipole_eV": "How far joining raises the film's levels against the substrate's, from where a common vacuum level puts them.", "standard_errors": "Rough allowances for tied endings, a field in a slab, charge in r²SCAN's bands or a semimetal's gap on the k-mesh. They aren't statistical, and leave out the method's own error."}, "search": ["the learned potential PET-MAD, with D3's dispersion, relaxed 32 placings in its first search and 30 more in its further one, and has a work of separation of 1.94 J/m² for the reported placing", "AlInP₂(001) is made neutral by a partly filled outer plane, and ends, before relaxing and in 2 cells of its face, in Al, P₂ at 1.3 Å, In₂ at 2.8 Å", "CuScO₂ ends, before relaxing and in one cell of its face, in Cu₂Sc₂O₄, Cu₂Sc₂O₄ at 1.6 Å", "AlInP₂'s indices are on its ordered cell's axes, and its (001) is the (100) face of its parent zincblende"], "other_endings": null, "bonding": "shortest distance across 1.73 Å (O–Al, the film's atom first); contacts within 1.17 times their covalent radii and 0.7 Å of both atoms' shortest: O–Al 4.7 per nm² at 1.73–1.82 Å, Cu–P 3.1 per nm² at 2.17–2.20 Å, Sc–P 1.6 per nm² at 2.75 Å", "structure": {"cell_A": [[4.0, 4.0, 0.0], [-7.999, 7.999, 0.0], [0.0, 0.0, 53.76]], "symbols": "Al P P In In P P Al Al P P In In P P Al Al P P In In P P Al Al P P In In P P Al Al P P In In P P Al Al P P In In P P Al Al P P In In P P Al Al P P In In P P Al Cu Cu Sc Sc O O O O Cu Cu Sc Sc O O O O Cu Cu Sc Sc O O O O Cu Cu Sc Sc O O O O Cu Cu Sc Sc O O O O Cu Cu Sc Sc O O O O Cu Cu Sc Sc O O O O Cu Cu Sc Sc O O O O Cu Cu Sc Sc O O O O Cu Cu Sc Sc O O O O Cu Cu Sc Sc O O O O Cu Cu Sc Sc O O O O", "substrate_atoms": 64, "positions_from_the_learned_potential_A": [[1.99, 2.0, 6.74], [2.0, 4.2, 6.8], [-2.0, 3.8, 6.8], [-4.0, 12.0, 8.42], [-0.0, 4.0, 8.42], [0.0, 6.0, 9.99], [-0.0, 2.0, 9.99], [2.0, 2.0, 11.27], [2.0, 6.0, 11.27], [2.0, 4.0, 12.57], [-2.0, 4.0, 12.57], [0.0, 0.0, 14.12], [0.0, 4.0, 14.12], [-0.0, 6.0, 15.67], [0.0, 2.0, 15.67], [2.0, 2.0, 16.96], [2.0, 6.0, 16.96], [2.0, 4.0, 18.25], [-2.0, 4.0, 18.25], [0.0, 0.0, 19.8], [0.0, 4.0, 19.8], [-0.0, 6.0, 21.35], [0.0, 2.0, 21.35], [1.99, 2.01, 22.69], [2.01, 5.96, 22.67], [2.03, 4.0, 24.03], [-1.95, 3.96, 23.93], [-0.06, 0.1, 25.76], [0.02, 3.96, 25.57], [-0.13, 6.06, 27.01], [0.08, 2.14, 27.33], [-2.1, 2.46, 28.1], [-2.01, 6.0, 6.74], [-2.0, 8.2, 6.8], [-6.0, 7.8, 6.8], [-0.0, 8.0, 8.42], [-4.0, 8.0, 8.42], [-4.0, 10.0, 9.99], [-4.0, 6.0, 9.99], [-2.0, 6.0, 11.27], [-2.0, 10.0, 11.27], [-2.0, 8.0, 12.57], [-6.0, 8.0, 12.57], [-4.0, 4.0, 14.12], [-4.0, 8.0, 14.12], [-4.0, 10.0, 15.67], [-4.0, 6.0, 15.67], [-2.0, 6.0, 16.96], [-2.0, 10.0, 16.96], [-2.0, 8.0, 18.25], [-6.0, 8.0, 18.25], [-4.0, 4.0, 19.8], [-4.0, 8.0, 19.8], [-4.0, 10.0, 21.35], [-4.0, 6.0, 21.35], [-2.0, 5.94, 22.61], [-6.01, 6.07, 22.64], [-2.0, 7.99, 23.75], [-6.11, 8.04, 24.0], [-0.06, 7.94, 25.32], [-3.95, 8.1, 25.3], [-3.98, 9.86, 27.09], [-3.91, 6.01, 26.67], [-5.83, 6.21, 27.82], [-1.65, 7.52, 46.88], [0.79, 1.97, 46.89], [-6.43, 6.74, 46.89], [-2.43, 2.74, 46.89], [-2.93, 8.8, 47.02], [-5.94, 8.68, 47.02], [-0.49, 3.24, 47.02], [-0.37, 6.25, 47.02], [-3.8, 5.38, 45.42], [2.93, 4.11, 45.41], [-4.43, 8.74, 45.6], [-0.43, 4.74, 45.6], [-5.04, 6.69, 45.47], [-3.83, 10.79, 45.47], [1.62, 5.35, 45.47], [-2.48, 4.13, 45.47], [-1.76, 7.42, 43.91], [0.89, 2.07, 43.91], [-6.43, 6.74, 43.84], [-2.43, 2.74, 43.84], [-3.06, 8.7, 43.89], [-5.81, 8.78, 43.89], [-0.4, 3.37, 43.89], [-0.47, 6.12, 43.89], [-3.76, 5.42, 42.3], [2.9, 4.08, 42.3], [-4.43, 8.74, 42.3], [-0.43, 4.74, 42.3], [-5.05, 6.7, 42.3], [-3.82, 10.78, 42.3], [1.61, 5.36, 42.3], [-2.47, 4.12, 42.3], [-1.76, 7.42, 40.69], [0.9, 2.08, 40.7], [-6.43, 6.74, 40.7], [-2.43, 2.74, 40.7], [-3.05, 8.7, 40.7], [-5.82, 8.78, 40.7], [-0.39, 3.36, 40.7], [-0.47, 6.12, 40.7], [-3.76, 5.42, 39.09], [2.9, 4.08, 39.09], [-4.43, 8.74, 39.09], [-0.43, 4.74, 39.09], [-5.05, 6.7, 39.09], [-3.82, 10.78, 39.09], [1.61, 5.36, 39.09], [-2.47, 4.12, 39.09], [-1.76, 7.42, 37.49], [0.9, 2.08, 37.49], [-6.43, 6.74, 37.49], [-2.43, 2.74, 37.49], [-3.05, 8.7, 37.49], [-5.82, 8.78, 37.49], [-0.39, 3.36, 37.49], [-0.47, 6.12, 37.49], [-3.76, 5.42, 35.88], [2.9, 4.08, 35.88], [-4.43, 8.74, 35.88], [-0.43, 4.74, 35.88], [-5.05, 6.7, 35.88], [-3.82, 10.78, 35.88], [1.61, 5.36, 35.88], [-2.47, 4.12, 35.88], [-1.76, 7.41, 34.28], [0.9, 2.08, 34.27], [-6.44, 6.73, 34.29], [-2.42, 2.74, 34.3], [-3.06, 8.68, 34.29], [-5.82, 8.78, 34.29], [-0.39, 3.38, 34.26], [-0.46, 6.14, 34.28], [-3.77, 5.44, 32.74], [2.88, 4.08, 32.67], [-4.44, 8.72, 32.73], [-0.44, 4.78, 32.71], [-5.08, 6.68, 32.68], [-3.85, 10.76, 32.76], [1.59, 5.42, 32.63], [-2.48, 4.16, 32.67], [-1.83, 7.33, 31.08], [0.85, 2.08, 31.23], [-6.51, 6.75, 31.08], [-2.48, 2.84, 31.09], [-3.11, 8.62, 31.01], [-5.89, 8.77, 31.18], [-0.42, 3.37, 31.13], [-0.49, 6.1, 30.98], [-2.15, 5.58, 27.84], [2.79, 4.08, 29.84], [-4.6, 8.84, 29.61], [-0.27, 4.63, 29.55], [-5.4, 6.93, 29.33], [-4.12, 10.71, 29.93], [1.62, 5.41, 29.54], [-2.16, 3.95, 29.14]], "relaxed_positions_A": [[1.99, 2.0, 6.74], [2.0, 4.2, 6.8], [-2.0, 3.8, 6.8], [-4.0, 12.0, 8.42], [-0.0, 4.0, 8.42], [0.0, 6.0, 9.99], [-0.0, 2.0, 9.99], [2.0, 2.0, 11.27], [2.0, 6.0, 11.27], [2.0, 4.0, 12.57], [-2.0, 4.0, 12.57], [0.0, 0.0, 14.12], [0.0, 4.0, 14.12], [0.0, 6.0, 15.67], [0.0, 2.0, 15.67], [2.0, 2.0, 16.96], [2.0, 6.0, 16.96], [2.0, 4.0, 18.25], [-2.0, 4.0, 18.25], [0.0, 0.0, 19.8], [0.0, 4.0, 19.8], [0.0, 6.0, 21.35], [0.0, 2.0, 21.35], [1.99, 2.01, 22.69], [2.01, 5.97, 22.66], [2.04, 4.0, 24.04], [-1.94, 3.96, 23.94], [-0.04, 0.1, 25.76], [0.03, 3.96, 25.57], [-0.13, 6.07, 27.03], [0.07, 2.14, 27.37], [-2.11, 2.47, 28.12], [-2.01, 6.0, 6.74], [-2.0, 8.2, 6.8], [-6.0, 7.8, 6.8], [-0.0, 8.0, 8.42], [-4.0, 8.0, 8.42], [-4.0, 10.0, 9.99], [-4.0, 6.0, 9.99], [-2.0, 6.0, 11.27], [-2.0, 10.0, 11.27], [-2.0, 8.0, 12.57], [-6.0, 8.0, 12.57], [-4.0, 4.0, 14.12], [-4.0, 8.0, 14.12], [-4.0, 10.0, 15.67], [-4.0, 6.0, 15.67], [-2.0, 6.0, 16.96], [-2.0, 10.0, 16.96], [-2.0, 8.0, 18.25], [-6.0, 8.0, 18.25], [-4.0, 4.0, 19.8], [-4.0, 8.0, 19.8], [-4.0, 10.0, 21.35], [-4.0, 6.0, 21.35], [-2.0, 5.94, 22.61], [-6.01, 6.07, 22.64], [-2.01, 7.99, 23.77], [-6.1, 8.04, 24.02], [-0.06, 7.95, 25.31], [-3.95, 8.09, 25.33], [-3.99, 9.86, 27.12], [-3.9, 5.99, 26.72], [-5.83, 6.21, 27.84], [-1.64, 7.52, 46.89], [0.81, 1.97, 46.89], [-6.42, 6.74, 46.9], [-2.42, 2.74, 46.9], [-2.92, 8.8, 47.02], [-5.92, 8.68, 47.02], [-0.48, 3.24, 47.02], [-0.36, 6.25, 47.02], [-3.78, 5.38, 45.42], [2.95, 4.11, 45.42], [-4.42, 8.74, 45.61], [-0.42, 4.74, 45.61], [-5.03, 6.69, 45.47], [-3.81, 10.79, 45.47], [1.63, 5.35, 45.47], [-2.47, 4.13, 45.48], [-1.74, 7.42, 43.92], [0.91, 2.07, 43.92], [-6.42, 6.74, 43.84], [-2.42, 2.74, 43.84], [-3.04, 8.7, 43.9], [-5.8, 8.78, 43.9], [-0.38, 3.37, 43.9], [-0.46, 6.12, 43.9], [-3.75, 5.42, 42.3], [2.92, 4.08, 42.31], [-4.42, 8.74, 42.3], [-0.42, 4.74, 42.31], [-5.04, 6.7, 42.3], [-3.8, 10.78, 42.31], [1.62, 5.36, 42.31], [-2.46, 4.12, 42.31], [-1.75, 7.42, 40.7], [0.92, 2.08, 40.7], [-6.42, 6.74, 40.7], [-2.42, 2.74, 40.7], [-3.04, 8.7, 40.7], [-5.8, 8.78, 40.7], [-0.38, 3.36, 40.7], [-0.46, 6.12, 40.7], [-3.75, 5.42, 39.09], [2.92, 4.08, 39.1], [-4.42, 8.74, 39.1], [-0.42, 4.74, 39.1], [-5.04, 6.7, 39.1], [-3.8, 10.78, 39.1], [1.62, 5.36, 39.1], [-2.46, 4.12, 39.1], [-1.75, 7.42, 37.49], [0.92, 2.08, 37.49], [-6.42, 6.74, 37.49], [-2.42, 2.74, 37.49], [-3.04, 8.7, 37.49], [-5.8, 8.78, 37.49], [-0.38, 3.36, 37.49], [-0.46, 6.12, 37.49], [-3.75, 5.42, 35.89], [2.92, 4.08, 35.89], [-4.42, 8.74, 35.89], [-0.42, 4.74, 35.89], [-5.04, 6.7, 35.89], [-3.8, 10.78, 35.89], [1.62, 5.36, 35.89], [-2.46, 4.12, 35.89], [-1.75, 7.4, 34.3], [0.91, 2.08, 34.26], [-6.43, 6.74, 34.29], [-2.4, 2.74, 34.28], [-3.04, 8.68, 34.3], [-5.81, 8.79, 34.31], [-0.37, 3.38, 34.27], [-0.45, 6.14, 34.29], [-3.76, 5.44, 32.77], [2.89, 4.1, 32.67], [-4.43, 8.73, 32.72], [-0.42, 4.79, 32.7], [-5.07, 6.69, 32.7], [-3.85, 10.77, 32.78], [1.6, 5.43, 32.63], [-2.48, 4.17, 32.69], [-1.83, 7.31, 31.06], [0.84, 2.06, 31.26], [-6.5, 6.75, 31.08], [-2.5, 2.88, 31.07], [-3.1, 8.61, 31.02], [-5.88, 8.77, 31.21], [-0.42, 3.36, 31.15], [-0.49, 6.08, 30.99], [-2.11, 5.61, 27.88], [2.8, 4.09, 29.86], [-4.59, 8.86, 29.6], [-0.25, 4.6, 29.53], [-5.42, 6.96, 29.34], [-4.14, 10.72, 29.99], [1.64, 5.42, 29.56], [-2.17, 3.96, 29.17]], "largest_force_eV_per_A": 0.007}, "notes_on_the_results": {"warnings": ["AlInP₂'s bare levels, and so the dipole, are those of its partly filled plane, and may be far from a real surface's. So may the line-up, where the crystals hardly bond.", "The joined cell has rearranged, moving an atom of Cu in CuScO₂ by 2.3 Å, and another search could end elsewhere.", "The crystals have begun to react or mix, and the values include that. These atoms have lost at least half of their shortest bonds to their own crystal, and are bonded to the other: 1 Cu of CuScO₂ (from O to P) and 1 O of CuScO₂ (from Cu to Al).", "Another arrangement ties with the reported one, so its values could have come first.", "The comparison with measurements was made on an earlier build than this pair's runs, and wasn't repeated on theirs."], "why_null": "Values of other_endings that aren't known to be sound are left out."}, "run_times": ["structure search with the learned potential PET-MAD and D3 (160 atoms): 256 s on 16 vCPUs (Intel Xeon).", "r²SCAN+rVV10 potentials and edges of a bulk crystal in our DFT code, 2 runs (4 to 8 atoms): 4 to 5 s each on 16 vCPUs (AMD EPYC).", "HSE06 band edges of a bulk crystal in our DFT code, 2 runs (4 to 8 atoms): 6 to 7 s each on 16 vCPUs (AMD EPYC).", "r²SCAN+rVV10 relaxation of a slab in our DFT code, 3 runs (64 to 160 atoms): 53 to 525 s each on 16 vCPUs (Intel Xeon).", "r²SCAN+rVV10 single point of a slab in our DFT code, 3 runs (64 to 160 atoms): 26 to 145 s each on 16 vCPUs (AMD EPYC, Intel Xeon).", "structure search with the learned potential PET-MAD and D3 (160 atoms): 446 s on 16 vCPUs (AMD EPYC).", "r²SCAN+rVV10 single point of a slab in our DFT code, 3 runs (160 atoms): 210 to 384 s each on 16 vCPUs (Intel Xeon).", "r²SCAN+rVV10 single point of a slab in our DFT code, 4 runs (64 to 96 atoms): 79 to 150 s each on 8 vCPUs (Intel Xeon).", "potentials and band edges of a bulk crystal in our DFT code, in r²SCAN+rVV10, 2 runs (4 to 8 atoms): 5 to 6 s each on 16 vCPUs (Intel Xeon).", "r²SCAN+rVV10 relaxation of a slab in our DFT code, 2 runs (160 atoms): 1,260 to 1,471 s each on 32 vCPUs (Intel Xeon).", "r²SCAN+rVV10 relaxation of a slab in our DFT code, 2 runs (64 atoms): 31 to 45 s each on 16 vCPUs (AMD EPYC).", "energies of bare slabs, with their faces cut and relaxed, in the learned potential PET-MAD with D3, 2 runs (64 atoms): 28 to 33 s each on 4 vCPUs (AMD EPYC).", "HSE06 band edges of AlInP₂, at listed points and over the zone, in our DFT code (4 atoms): 9 s on 16 vCPUs (AMD EPYC).", "HSE06 band edges of CuScO₂, at listed points and over the zone, in our DFT code (8 atoms): 10 s on 16 vCPUs (AMD EPYC)."]}